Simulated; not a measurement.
{"formula": "V5Mo", "space_group": "P-3m1", "property": "orbital make-up of the electronic states", "method": {"name": "r²SCAN, with Löwdin's projections of the states", "program": "our DFT code", "known_error": "In our tests on 61 crystals, our DFT code and VASP agreed within 0.05 eV on a centre and 1 point on a share nine times in ten, but another choice of orbitals often changes a share by 10 to 60% of itself, and typically moves a centre by 0.1 eV, or by 0.3 for an early metal's d and 0.7 for a metal's p."}, "notes": ["Our DFT code projects the states on free atoms' orbitals, made orthogonal by Löwdin's method, and our own script averages over energy, so counts and shares are approximate.", "A shell's centre is the mean energy of the middle 80% of its filled states, over all its element's atoms, and its marks are the means around their 10% and 90% points. Its count includes its share of the bonds, so a formally empty shell has one too.", "Energies are from the Fermi level, and states are counted down to −17 eV. A shell may have gaps between its marks, so its centre is a mean and needn't be a level. Weight in a distant band can pull a mark far out, and the centre too.", "Densities of states are of both spins, and are converged to about 5%, except beside narrow peaks and in dips. Those at the Fermi level are averaged over about 0.1 eV, so beside a steep edge they take in its tail.", "The rest of the states lies in shells that aren't named, such as most elements' outer s, or in no orbital, as between the atoms. Most metals' empty p shells aren't projected on, so their neighbours' counts and shares take in part of that weight.", "The remaining notes are on the crystal's structure and ground state.", "r²SCAN can give a metal moments that are too large, or that the real one lacks, and can choose the wrong order."], "values": {"filled_shells": {"V 3d": {"electrons_per_atom": 3.9, "centre_eV": -1.55, "lower_mark_eV": -3.2, "upper_mark_eV": -0.4}, "Mo 4d": {"electrons_per_atom": 5.5, "centre_eV": -2.26, "lower_mark_eV": -3.6, "upper_mark_eV": -0.8}}, "states_at_the_fermi_level_per_eV_per_atom": 1.12, "mean_states_per_eV_per_atom_in_ranges_from_the_fermi_level": {"−1.5 to 0 eV": 1.46, "−0.3 to 0 eV": 1.17, "0 to 0.3 eV": 1.2, "0 to 1.5 eV": 0.79}, "shares_at_the_fermi_level_percent": {"V 3d": 81, "Mo 4d": 6, "the rest": 13}, "states_at_the_fermi_level_per_eV_per_atom_of_its_element": {"V 3d": 1.09, "Mo 4d": 0.42}}, "structure": {"cell": {"a": 4.236, "c": 5.317}, "sites": [["V", "1a", 0, 0, 0], ["V", "2d", "1/3", "2/3", 0.1534], ["V", "2d", "1/3", "2/3", 0.6614], ["Mo", "1b", 0, 0, 0.5]], "relaxed_in": "r²SCAN", "starting_structure": "a guess, made by putting other elements into another crystal's structure, and relaxing or resizing it with learned potentials"}, "ground_state": {"method": "r²SCAN", "program": "our DFT code", "energy_above_hull_meV_per_atom": 3, "magnetic_order": "antiferromagnetic"}, "notes_on_the_results": {"notes": ["Within 1.5 eV of the Fermi level the density of states, per eV and atom and averaged over about 0.1 eV, is highest (1.77) at −1.20 eV. It stays above half of that from −2.08 to +0.38 eV, which reaches beyond those 1.5 eV. Within 1.5 eV of the Fermi level it is lowest (0.44) at +0.70 eV."]}, "run_times": {"this_property": ["Our DFT code, r²SCAN single point with density of states (6 atoms, 700 k-points, 4,212-point k-mesh for the density of states, spin-polarised): 45 s on 16 vCPUs (AMD EPYC)."]}}